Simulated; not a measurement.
{"property": "energy of slip along a plane", "host": "CdSe", "host_structure": "wurtzite", "slip": "slip by [0 0 0 1] on (1 0 -1 0)", "series": ["The slip by [0 0 0 1] on (1 0 -1 0) in wurtzite crystals", "Slip in wurtzite CdSe"], "definition": "It's the generalised stacking-fault energy: the excess over the perfect crystal, for each unit of area, as the crystal above a plane slips on that below. Its highest value is the unstable fault energy, and isn't a dislocation's Peierls barrier. On the straight path the atoms and the cell relax only along the normal. Its second half mirrors its first. No atom relaxes along the vector, and the plane keeps its smallest cell, so a lower route may exist. Where the plane has unlike gaps between its layers of atoms, the curve is for one of them, which the structure shows.", "method": "r²SCAN, with plane waves and PAW, in a leaning periodic cell of 24 atoms with no vacuum, and one slip plane in its 23 Å. The learned potential PET-MAD mapped 187 shifts, up to 2.5 Å to either side of the straight path. It found no route over 4% lower, and r²SCAN's top fell by under 2% when it was shaken and freed sideways. The plane waves faded out smoothly about a cutoff of 450 eV, with Gaussian smearing of 0.05 eV, and energies are taken to zero width. It was relaxed on 6×4×1 k-points, and its energy is on 11×7×1 (generalised). The DFT code's search for lower electronic states ran on each final structure, and included magnetic ones. HSE06, PBEsol and LDA repeated the highest points as single points on r²SCAN's structures, at 300, 300 and 300 eV. The structures were scaled by 0.992 for PBEsol and 0.980 for LDA, which brings the pure host to that functional's own volume. HSE06 took the coarser mesh, and its energies add r²SCAN's change from that to the finer one. There is no spin–orbit coupling, and no vibration or temperature. Neighbours are listed out to 3.24 Å, or to 1.22 times the nearest one's distance if that is more.", "known_errors": "The energy of slip hasn't been checked against measurements. Cells half as long again moved six curves' tops by 0.3% on average. A search on a wider grid, with about four times the points, found no lower unbroken path for any of 20 curves drawn at random.", "doubts": ["Some of these results are doubtful; see the notes after them."], "geometry_r2SCAN": {"vector_in_the_printed_cells_ang": [0.0, -7.078, 0.0], "its_length_ang": 7.078, "gap_between_the_atomic_planes_ang": 2.506}, "straight_path": {"highest_energy_mJ_per_m2": {"r2SCAN": 1010, "HSE06": 914, "PBEsol": 977, "LDA": 1147}, "agreement": "The methods agree on the sign. They span 233, or 23% of their mean size.", "its_share_of_the_vector": 0.5, "steepest_slope_r2SCAN_GPa": 6.84, "curve_r2SCAN": {"share_of_the_vector": [0.062, 0.125, 0.188, 0.25, 0.312, 0.375, 0.438, 0.5], "energy_mJ_per_m2": [60.8, 248, 537, 797, 973, 1001, 1008, 1010], "restoring_stress_GPa": [2.77, 5.66, 6.74, 5.06, 1.48, 0.25, 0.09, 0.0], "expansion_along_the_normal_ang": [-0.02, -0.07, -0.01, 0.27, 1.24, 2.33, 2.65, 2.74], "gap_on_the_mesh_eV": [1.62, 1.42, 1.08, 0.79, 1.01, 1.15, 1.13, 1.14], "shortest_distance_across_the_plane_ang": ["Cd–Se 2.63", "Cd–Se 2.64", "Cd–Se 2.72", "Cd–Se 2.90", "Se–Se 3.75", "Se–Se 4.59", "Se–Se 4.80", "Se–Se 4.86"]}, "at_the_highest_point_r2SCAN": {"on_the_coarser_mesh_mJ_per_m2": 1010, "nearest_inequivalent_atoms": [{"element": "Cd", "height_ang": -3.22, "neighbours_ang": "2 Se at 2.546, 1 Se at 2.713", "bader_charge_e": 0.8}, {"element": "Se", "height_ang": -2.69, "neighbours_ang": "2 Cd at 2.652, 1 Cd at 2.713", "bader_charge_e": -0.82}, {"element": "Se", "height_ang": 2.16, "neighbours_ang": "2 Cd at 2.652, 1 Cd at 2.713", "bader_charge_e": -0.82}, {"element": "Cd", "height_ang": 2.69, "neighbours_ang": "2 Se at 2.546, 1 Se at 2.713", "bader_charge_e": 0.8}, {"element": "Cd", "height_ang": 3.41, "neighbours_ang": "2 Se at 2.652, 1 Se at 2.676, 1 Se at 2.759", "bader_charge_e": 0.8}, {"element": "Se", "height_ang": 3.69, "neighbours_ang": "2 Cd at 2.546, 1 Cd at 2.676, 1 Cd at 2.695", "bader_charge_e": -0.78}], "cell_ang": [[4.34, 0.0, 0.0], [0.0, 7.078, 0.0], [0.0, -3.539, 25.295]], "atoms_ang": ["Cd 0.000 -0.004 0.015", "Se 0.000 4.414 -0.096", "Cd 2.170 3.535 1.136", "Se 2.170 0.874 1.265", "Cd 2.170 -0.004 3.804", "Se 2.170 4.414 3.654", "Cd 0.000 3.535 4.840", "Se 0.000 0.874 5.058", "Cd 0.000 -0.004 7.673", "Se 0.000 4.414 7.388", "Cd 2.170 3.535 8.388", "Se 2.170 0.874 8.919", "Cd 2.170 3.535 14.307", "Se 2.170 0.874 13.776", "Cd 0.000 -0.004 15.022", "Se 0.000 4.414 15.307", "Cd 0.000 3.535 17.855", "Se 0.000 0.874 17.637", "Cd 2.170 -0.004 18.891", "Se 2.170 -2.665 19.040", "Cd 2.170 3.535 21.559", "Se 2.170 0.874 21.430", "Cd 0.000 -0.004 22.679", "Se 0.000 -2.665 22.791"]}}, "perfect_crystal_r2SCAN": {"space_group": "P6_3mc (186)", "unstrained_cell_to_which_the_indices_refer": {"a_ang": 4.34, "b_ang": 4.34, "c_ang": 7.078, "alpha": 90.0, "beta": 90.0, "gamma": 120.0}, "bulk_modulus_at_fixed_shape_and_sites_GPa": 51, "unstrained_gap_eV": 1.11, "atoms": [{"element": "Cd", "neighbours_ang": "3 Se at 2.655, 1 Se at 2.661", "bader_charge_e": 0.83}, {"element": "Se", "neighbours_ang": "3 Cd at 2.655, 1 Cd at 2.661", "bader_charge_e": -0.83}]}, "notes_on_the_results": {"doubts": ["A relaxation ended before it had converged.", "On the straight path the crystal came apart at 0.38, 0.44 and 0.50 of the vector, so the energy there is that of two constrained faces, and no barrier to slip."]}, "run_times": ["r²SCAN relaxation of the perfect crystal, in the DFT code (4 atoms): 20 s on 8 vCPUs (AMD EPYC).", "a search of paths of slip on the learned potential PET-MAD (12 atoms): 38 s on 16 vCPUs (Intel Xeon).", "r²SCAN single points of the perfect crystal, in the DFT code (24 atoms): 201 s on 8 vCPUs (Intel Xeon).", "r²SCAN relaxations and single points along a slip, in the DFT code, 2 runs (24 atoms): 375 to 2,135 s each on 16 vCPUs (AMD EPYC 9755, Intel Xeon Platinum 8488C).", "HSE06 single points on r²SCAN's structures, in the DFT code (24 atoms): 393 s on 16 vCPUs (Intel Xeon).", "PBEsol search for the perfect crystal's volume, in the DFT code (4 atoms): 10 s on 8 vCPUs (Intel Xeon).", "PBEsol single points on r²SCAN's structures, in the DFT code (24 atoms): 101 s on 16 vCPUs (Intel Xeon).", "LDA search for the perfect crystal's volume, in the DFT code (4 atoms): 13 s on 8 vCPUs (Intel Xeon).", "LDA single points on r²SCAN's structures, in the DFT code (24 atoms): 65 s on 16 vCPUs (Intel Xeon)."]}